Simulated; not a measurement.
{"material": "Cmcm TaB(010) on I-42d AgGaSe₂(110)", "family": "metals on semiconductors and insulators", "design": {"substrate": "AgGaSe2", "film": "TaB", "fit": 1}, "method": "One abrupt interface between two stoichiometric slabs in vacuum, at 0 K, with the film strained to the substrate. Indices are on the axes of each space group's standard setting. Each crystal was relaxed beforehand in r²SCAN+rVV10 in VASP. The learned potential PET-MAD ranked its faces and endings, and with D3 chose the arrangement, and but for magnetic metals and some other magnets set the film's thinning and inner displacements and each slab's far face, which DFT holds as they are. r²SCAN+rVV10 in our DFT code (PAW, 480 eV, dipole correction) relaxed up to 6 Å on each side of the interface, and the same atoms of each slab alone, for up to three pairs of endings. The values are those of the pair with the highest work of separation less the cost of its two cuts, which is the potential's less what the bare slabs gain in DFT. Band edges are those of the unstrained bulk crystals in HSE06, plus any spin–orbit shift from r²SCAN in VASP, lined up by the atoms' potentials in each slab's middle, and followed to the interface along any field there.", "check_against_measurements": {"summary": "The barriers were compared with published measurements on 249 pairs, whatever face was measured and with a pair's two barriers related by its measured gap, and were 0.45 eV off for electrons and 0.53 for holes (root mean square), with the largest misses on wide gaps. Their differences between two substrates under one metal beat predicting none, though for electrons only narrowly without the gaps of over 5 eV, but those between two metals on one substrate didn't: they were 0.44 eV off against 0.38, though 70% of those measured at 0.2 eV or more had the right sign. The works were compared with those of 62 pairs, mostly from liquid drops on ceramics or glass and then raised by 28% (the median by which the solid metals' calculated surface energies exceed their liquids' measured surface tensions), and were 0.76 J/m² too high on average, most of all on nitrides, SiC and diamond, and their differences were worse than predicting none (1.04 against 0.54 J/m²). The dipole is unchecked. Where two metals' barriers were calculated to differ by 0.65 eV or more, the measured difference was typically a third of that, so a ranking of metals is the calculation's, and may not hold in real contacts. The 25 electron barriers that were calculated at 0.6 eV or less, with 1.5 eV or more for holes, were 0.5 eV too low on average. About a fifth of the library was added after this comparison: most of its magnets, ordered alloys and semimetals, every crystal of over 24 atoms, and those with Pr, Nd or a noble gas. Eleven electron barriers with those metals, seven of them Cr's, were then 0.77 eV off, or 0.43 without Cr on BN, which was 2.2 eV too low. Three more were stopped unfinished.", "properties": {"electron barrier": {"bar": "missed, with an error in a change of substrate of 0.63 eV, against a bar of 0.40 and 1.31 for predicting no change", "least_change_taken_as_resolved": "0.65 eV"}, "hole barrier": {"bar": "missed, with an error in a change of substrate of 0.80 eV, against a bar of 0.40 and 1.71 for predicting no change", "least_change_taken_as_resolved": "0.8 eV"}}, "failed": {"a barrier's change between two metals on one substrate": "an error of 0.44 eV, against a bar of 0.40 and 0.38 for predicting no change", "work of separation": "an error in a change of 1.04 J/m², against a bar of 0.45 and 0.54 for predicting no change"}}, "known_limit": "Against measurements of liquid metals on crystals with a gap, this method's works of separation did worse than predicting no change. They are those of ideal, clean faces, and can be many times the measured ones, above all on diamond, SiC and nitrides. Our DFT code often warns that a k-mesh, which is shifted off Γ, lacks the crystal's symmetry. For 107 bulk crystals with that warning, the HSE06 gaps were within 0.1 eV of VASP's. Its effect on the slabs is untested.", "warnings": ["Nothing tests how far the two crystals would react in time, or whether this interface could be grown. Other faces, endings or oxygen contents can give very different values."], "caution": "Some of these results are doubtful; see the notes after them.", "substrate": {"formula": "AgGaSe2", "space_group": "I-42d", "lattice_lengths_A": [5.982, 5.982, 10.955], "face": "(110)", "cells_in_the_ending": 1, "outer_planes_before_relaxing": "AgGaSe₂, AgGaSe₂ at 2.2 Å", "on_the_relaxed_bare_face": "each element's outermost atom lies at a depth of 0.0 Å for Se, 1.1 Å for Ag and 1.1 Å for Ga", "hse06_gap_eV": 1.39, "r2scan_rvv10_gap_without_spin_orbit_coupling_eV": 0.83, "spin_orbit_coupling_included": true, "bare_ionisation_energy_eV": 5.96, "bare_electron_affinity_eV": 4.57}, "film": {"formula": "TaB", "space_group": "Cmcm", "lattice_lengths_A": [3.273, 8.664, 3.15], "face": "(010)", "cells_in_the_ending": 1, "outer_planes_before_relaxing": "Ta, B at 0.7 Å, B at 1.8 Å, Ta at 2.5 Å", "on_the_relaxed_bare_face": "each element's outermost atom lies at a depth of 0.0 Å for Ta and 0.7 Å for B", "note": "The lattice lengths are the unstrained crystal's, and the bare levels the strained film's.", "bare_work_function_eV": 4.42}, "fit": "9 cells of TaB(010) on 2 of AgGaSe₂(110), with [10-2] along [1-11], in 92.7 Å² and 196 atoms; the film is strained by +2.7% and −2.7% in the plane and +0.2% along its normal", "values": {"electron_barrier_eV": 0.37, "hole_barrier_eV": 1.02, "work_of_separation_J_per_m2": 2.93, "shortest_distance_across_A": 2.5, "interface_dipole_eV": -0.52}, "standard_errors": {}, "definitions": {"electron_barrier_eV": "The substrate's conduction edge less the Fermi level.", "hole_barrier_eV": "The Fermi level less the substrate's valence edge.", "work_of_separation_J_per_m2": "The energy to part the interface into two relaxed slabs, with the film still strained.", "shortest_distance_across_A": "The shortest distance between an atom of the substrate and one of the film.", "interface_dipole_eV": "How far joining raises the film's levels against the substrate's, from where a common vacuum level puts them."}, "search": ["the learned potential PET-MAD, with D3's dispersion, relaxed 32 placings of 2 pairs of endings, and has a work of separation of 2.60 J/m² for this one", "AgGaSe₂ ends, before relaxing and in one cell of its face, in AgGaSe₂, AgGaSe₂ at 2.2 Å", "TaB ends, before relaxing and in one cell of its face, in Ta, B at 0.7 Å, B at 1.8 Å, Ta at 2.5 Å"], "other_endings": ["in the same DFT with TaB ending in B, Ta at 0.7 Å, Ta at 2.5 Å, which ranks 1.88 J/m² behind: electron barrier 0.22 eV, hole barrier 1.17 eV, dipole +0.12 eV and work of separation 1.06 J/m², with a bare work function of 4.91 eV for TaB and B–Se nearest across (its joined cell's furthest atom, of Ag, moved 1.16 Å; less sure, for charge in r²SCAN's own bands)"], "bonding": "shortest distance across 2.50 Å (B–Ga, the film's atom first); contacts within 1.17 times their covalent radii and 0.7 Å of both atoms' shortest: Ta–Se 10.8 per nm² at 2.57–2.87 Å, B–Ag 1.1 per nm² at 2.68 Å, Ta–Ga 8.6 per nm² at 2.70–3.32 Å, Ta–Ag 8.6 per nm² at 2.88–3.06 Å", "structure": {"cell_A": [[6.92, 0.0, 0.0], [3.42, 13.391, 0.0], [0.0, 0.0, 48.0]], "symbols": "Se Ag Ga Se Se Ag Ga Se Se Ag Ga Se Se Ag Ga Se Se Ag Ga Se Se Ag Ga Se Se Ag Ga Se Se Ag Ga Se Se Ag Ga Se Se Ag Ga Se Se Ag Ga Se Se Ag Ga Se Se Ag Ga Se Se Ag Ga Se Se Ag Ga Se Se Ag Ga Se Se Ag Ga Se Se Ag Ga Se Se Ag Ga Se Se Ag Ga Se Se Ag Ga Se Se Ag Ga Se Ta B B Ta Ta B B Ta Ta B B Ta Ta B B Ta Ta B B Ta Ta B B Ta Ta B B Ta Ta B B Ta Ta B B Ta Ta B B Ta Ta B B Ta Ta B B Ta Ta B B Ta Ta B B Ta Ta B B Ta Ta B B Ta Ta B B Ta Ta B B Ta Ta B B Ta Ta B B Ta Ta B B Ta Ta B B Ta Ta B B Ta Ta B B Ta Ta B B Ta Ta B B Ta Ta B B Ta", "substrate_atoms": 88, "positions_from_the_learned_potential_A": [[2.89, 6.03, 6.59], [2.32, 3.78, 7.69], [6.45, 0.19, 7.71], [6.92, 2.49, 7.25], [6.27, 5.83, 9.15], [7.17, 13.24, 9.0], [6.02, 3.42, 9.26], [3.77, 2.53, 9.45], [7.19, 2.64, 11.25], [6.9, 0.01, 11.39], [2.58, 3.34, 11.38], [2.69, 5.75, 11.47], [3.59, 2.41, 13.36], [6.05, 3.35, 13.49], [3.46, 0.0, 13.49], [6.33, 5.96, 13.62], [2.87, 5.96, 15.48], [2.58, 3.35, 15.61], [6.92, 0.0, 15.61], [7.05, 2.41, 15.74], [6.17, 5.76, 17.59], [3.46, 0.0, 17.72], [6.05, 3.35, 17.72], [3.75, 2.61, 17.85], [7.21, 2.61, 19.71], [6.92, 0.0, 19.84], [2.58, 3.35, 19.84], [2.71, 5.76, 19.97], [3.59, 2.41, 21.82], [6.05, 3.35, 21.95], [3.46, 0.0, 21.95], [6.33, 5.96, 22.08], [2.97, 5.83, 23.86], [2.55, 3.13, 24.12], [6.85, 0.04, 24.03], [6.93, 2.43, 24.25], [6.45, 5.68, 25.95], [3.17, 0.59, 25.87], [5.91, 3.34, 26.27], [3.55, 3.11, 26.54], [7.24, 2.43, 28.08], [10.06, 12.3, 28.31], [2.7, 4.65, 28.43], [3.91, 6.72, 28.09], [8.06, 12.72, 6.59], [7.49, 10.48, 7.69], [4.7, 6.89, 7.71], [5.17, 9.19, 7.25], [4.52, 12.53, 9.15], [2.0, 6.54, 9.0], [4.27, 10.12, 9.26], [8.94, 9.23, 9.45], [5.44, 9.34, 11.25], [5.15, 6.71, 11.39], [7.75, 10.03, 11.38], [7.86, 12.45, 11.47], [8.76, 9.1, 13.36], [4.29, 10.04, 13.49], [8.63, 6.7, 13.49], [4.58, 12.66, 13.62], [8.04, 12.66, 15.48], [7.76, 10.04, 15.61], [5.17, 6.7, 15.61], [5.3, 9.1, 15.74], [4.42, 12.45, 17.59], [8.63, 6.7, 17.72], [4.29, 10.04, 17.72], [8.92, 9.31, 17.85], [5.46, 9.31, 19.71], [5.17, 6.7, 19.84], [7.76, 10.04, 19.84], [7.88, 12.45, 19.97], [8.76, 9.1, 21.82], [4.29, 10.04, 21.95], [8.63, 6.7, 21.95], [4.58, 12.66, 22.08], [7.95, 12.73, 24.0], [7.69, 10.14, 23.96], [5.22, 6.67, 24.08], [5.32, 9.07, 24.18], [4.37, 12.48, 26.01], [1.96, 6.82, 26.03], [4.19, 9.98, 26.07], [8.82, 9.43, 26.24], [5.45, 10.03, 28.16], [7.26, 6.54, 28.37], [8.71, 9.55, 28.73], [3.99, 0.38, 28.55], [4.85, 2.06, 41.41], [4.27, 4.29, 40.65], [5.62, 3.55, 39.68], [5.04, 5.78, 38.91], [5.62, 3.55, 37.1], [5.04, 5.78, 36.37], [4.86, 2.06, 35.34], [4.27, 4.3, 34.59], [4.86, 2.07, 32.8], [4.26, 4.28, 31.98], [5.59, 3.53, 31.03], [5.01, 5.79, 30.24], [6.38, 5.04, 41.41], [5.8, 7.27, 40.65], [7.15, 6.53, 39.68], [6.57, 8.76, 38.91], [7.15, 6.53, 37.1], [6.56, 8.76, 36.37], [6.38, 5.04, 35.34], [5.8, 7.27, 34.59], [6.39, 5.03, 32.75], [5.8, 7.27, 31.99], [7.14, 6.53, 31.0], [6.56, 8.81, 30.24], [7.91, 8.01, 41.41], [7.33, 10.24, 40.65], [8.68, 9.5, 39.68], [8.1, 11.73, 38.91], [8.68, 9.5, 37.1], [8.09, 11.73, 36.37], [7.91, 8.01, 35.34], [7.33, 10.24, 34.61], [7.91, 8.0, 32.76], [7.34, 10.25, 32.03], [8.68, 9.52, 31.08], [8.09, 11.76, 30.29], [9.44, 10.99, 41.41], [8.86, 13.22, 40.65], [3.28, 12.48, 39.68], [6.2, 1.32, 38.91], [3.29, 12.48, 37.1], [6.2, 1.32, 36.37], [9.44, 10.99, 35.34], [8.86, 13.22, 34.62], [9.45, 11.0, 32.79], [8.87, 13.21, 32.05], [3.29, 12.49, 31.04], [6.15, 1.32, 30.2], [0.63, 0.57, 41.41], [6.97, 2.81, 40.65], [1.39, 2.06, 39.68], [7.73, 4.29, 38.91], [1.4, 2.06, 37.1], [7.73, 4.29, 36.37], [0.63, 0.57, 35.34], [6.97, 2.81, 34.6], [0.62, 0.57, 32.78], [6.95, 2.78, 31.99], [1.4, 2.03, 31.06], [7.69, 4.18, 30.17], [2.16, 3.55, 41.41], [1.57, 5.78, 40.65], [2.92, 5.04, 39.68], [2.34, 7.27, 38.91], [2.92, 5.04, 37.1], [2.34, 7.27, 36.37], [2.16, 3.55, 35.34], [1.57, 5.78, 34.59], [2.15, 3.55, 32.75], [1.57, 5.78, 31.95], [2.92, 5.02, 31.01], [2.38, 7.31, 30.22], [3.69, 6.53, 41.41], [3.1, 8.76, 40.65], [4.45, 8.01, 39.68], [3.87, 10.24, 38.91], [4.45, 8.01, 37.1], [3.87, 10.25, 36.37], [3.69, 6.53, 35.34], [3.11, 8.75, 34.6], [3.68, 6.51, 32.76], [3.11, 8.76, 32.03], [4.46, 8.03, 31.07], [3.91, 10.24, 30.26], [5.22, 9.5, 41.41], [4.63, 11.73, 40.65], [5.98, 10.99, 39.68], [5.4, 13.22, 38.91], [5.98, 10.99, 37.1], [5.4, 13.22, 36.37], [5.22, 9.5, 35.34], [4.63, 11.73, 34.61], [5.23, 9.5, 32.79], [4.64, 11.74, 32.03], [6.01, 11.02, 31.09], [5.45, 13.23, 30.3], [6.75, 12.48, 41.41], [2.74, 1.32, 40.65], [4.09, 0.57, 39.68], [3.51, 2.8, 38.91], [4.09, 0.58, 37.1], [3.51, 2.81, 36.37], [6.75, 12.48, 35.34], [2.74, 1.32, 34.61], [6.75, 12.47, 32.83], [2.73, 1.31, 32.07], [4.09, 0.57, 31.21], [3.51, 2.7, 30.26]], "relaxed_positions_A": [[2.89, 6.03, 6.59], [2.32, 3.78, 7.69], [6.45, 0.19, 7.71], [6.92, 2.49, 7.25], [6.27, 5.83, 9.15], [7.17, 13.24, 9.0], [6.02, 3.42, 9.26], [3.77, 2.53, 9.45], [7.19, 2.64, 11.25], [6.9, 0.01, 11.39], [2.58, 3.34, 11.38], [2.69, 5.75, 11.47], [3.59, 2.41, 13.36], [6.05, 3.35, 13.49], [3.46, 0.0, 13.49], [6.33, 5.96, 13.62], [2.87, 5.96, 15.48], [2.58, 3.35, 15.61], [6.92, 0.0, 15.61], [7.05, 2.41, 15.74], [6.17, 5.76, 17.59], [3.46, 0.0, 17.72], [6.05, 3.35, 17.72], [3.75, 2.61, 17.85], [7.21, 2.61, 19.71], [6.92, 0.0, 19.84], [2.58, 3.35, 19.84], [2.71, 5.76, 19.97], [3.59, 2.41, 21.82], [6.05, 3.35, 21.95], [3.46, 0.0, 21.95], [6.33, 5.96, 22.08], [2.96, 5.84, 23.84], [2.41, 3.16, 24.01], [6.86, 0.04, 24.05], [6.86, 2.42, 24.28], [6.42, 5.7, 25.96], [3.23, 0.6, 25.94], [5.82, 3.37, 26.31], [3.46, 3.18, 26.41], [7.16, 2.5, 28.13], [10.2, 12.42, 28.39], [2.84, 4.56, 28.5], [3.91, 6.73, 28.19], [8.06, 12.72, 6.59], [7.49, 10.48, 7.69], [4.7, 6.89, 7.71], [5.17, 9.19, 7.25], [4.52, 12.53, 9.15], [2.0, 6.54, 9.0], [4.27, 10.12, 9.26], [8.94, 9.23, 9.45], [5.44, 9.34, 11.25], [5.15, 6.71, 11.39], [7.75, 10.03, 11.38], [7.86, 12.45, 11.47], [8.76, 9.1, 13.36], [4.29, 10.04, 13.49], [8.63, 6.7, 13.49], [4.58, 12.66, 13.62], [8.04, 12.66, 15.48], [7.76, 10.04, 15.61], [5.17, 6.7, 15.61], [5.3, 9.1, 15.74], [4.42, 12.45, 17.59], [8.63, 6.7, 17.72], [4.29, 10.04, 17.72], [8.92, 9.31, 17.85], [5.46, 9.31, 19.71], [5.17, 6.7, 19.84], [7.76, 10.04, 19.84], [7.88, 12.45, 19.97], [8.76, 9.1, 21.82], [4.29, 10.04, 21.95], [8.63, 6.7, 21.95], [4.58, 12.66, 22.08], [7.95, 12.74, 24.01], [7.67, 10.16, 23.93], [5.22, 6.66, 24.09], [5.31, 9.06, 24.18], [4.4, 12.46, 25.99], [1.93, 6.8, 26.02], [4.15, 9.98, 26.04], [8.79, 9.4, 26.21], [5.35, 10.03, 28.19], [7.25, 6.48, 28.41], [8.68, 9.54, 28.69], [3.98, 0.43, 28.61], [4.86, 2.04, 41.49], [4.28, 4.27, 40.73], [5.63, 3.53, 39.76], [5.05, 5.76, 38.99], [5.63, 3.53, 37.18], [5.04, 5.76, 36.44], [4.86, 2.04, 35.42], [4.28, 4.28, 34.67], [4.88, 2.05, 32.87], [4.26, 4.26, 32.05], [5.6, 3.51, 31.09], [5.04, 5.71, 30.27], [6.39, 5.02, 41.49], [5.81, 7.25, 40.73], [7.16, 6.5, 39.76], [6.57, 8.74, 38.99], [7.16, 6.51, 37.18], [6.57, 8.74, 36.44], [6.39, 5.02, 35.42], [5.81, 7.24, 34.67], [6.39, 5.01, 32.81], [5.81, 7.25, 32.03], [7.15, 6.52, 31.09], [6.59, 8.81, 30.27], [7.92, 7.99, 41.49], [7.34, 10.22, 40.73], [8.68, 9.48, 39.76], [8.1, 11.71, 38.99], [8.69, 9.48, 37.18], [8.1, 11.71, 36.44], [7.92, 7.99, 35.42], [7.34, 10.22, 34.69], [7.92, 7.99, 32.84], [7.34, 10.23, 32.09], [8.69, 9.49, 31.19], [8.12, 11.73, 30.32], [9.45, 10.97, 41.49], [8.87, 13.2, 40.73], [3.29, 12.46, 39.76], [6.21, 1.3, 38.99], [3.3, 12.46, 37.18], [6.21, 1.3, 36.44], [9.45, 10.97, 35.42], [8.87, 13.2, 34.7], [9.45, 10.98, 32.87], [8.88, 13.19, 32.12], [3.3, 12.46, 31.14], [6.17, 1.27, 30.23], [0.64, 0.55, 41.49], [6.97, 2.79, 40.73], [1.4, 2.04, 39.76], [7.74, 4.27, 38.99], [1.4, 2.04, 37.18], [7.74, 4.27, 36.44], [0.64, 0.55, 35.42], [6.98, 2.79, 34.68], [0.64, 0.56, 32.84], [6.97, 2.77, 32.02], [1.42, 2.01, 31.09], [7.69, 4.22, 30.23], [2.17, 3.53, 41.49], [1.58, 5.76, 40.73], [2.93, 5.02, 39.76], [2.35, 7.25, 38.99], [2.93, 5.02, 37.18], [2.35, 7.25, 36.44], [2.17, 3.53, 35.42], [1.58, 5.76, 34.67], [2.16, 3.54, 32.81], [1.57, 5.77, 32.02], [2.91, 5.01, 31.1], [2.36, 7.32, 30.27], [3.7, 6.51, 41.49], [3.11, 8.74, 40.73], [4.46, 7.99, 39.76], [3.88, 10.22, 38.99], [4.46, 7.99, 37.18], [3.88, 10.23, 36.44], [3.7, 6.5, 35.42], [3.11, 8.73, 34.68], [3.69, 6.5, 32.81], [3.11, 8.74, 32.1], [4.47, 8.02, 31.11], [3.86, 10.2, 30.29], [5.22, 9.48, 41.49], [4.64, 11.71, 40.73], [5.99, 10.97, 39.76], [5.41, 13.2, 38.99], [5.99, 10.97, 37.18], [5.41, 13.2, 36.44], [5.23, 9.48, 35.42], [4.64, 11.71, 34.69], [5.23, 9.49, 32.84], [4.64, 11.72, 32.07], [6.01, 11.0, 31.12], [5.46, 13.24, 30.36], [6.75, 12.46, 41.49], [2.75, 1.3, 40.73], [4.1, 0.55, 39.76], [3.52, 2.78, 38.99], [4.1, 0.55, 37.18], [3.52, 2.79, 36.44], [6.75, 12.46, 35.42], [2.75, 1.3, 34.68], [6.75, 12.45, 32.87], [2.76, 1.31, 32.12], [4.12, 0.55, 31.28], [3.55, 2.7, 30.33]], "largest_force_eV_per_A": 0.073}, "notes_on_the_results": {"warnings": ["The joined cell has rearranged, moving an atom of Ag in AgGaSe₂ by 2.1 Å, and another search could end elsewhere.", "The crystals have begun to react or mix, and the values include that. These atoms have lost at least half of their shortest bonds to their own crystal, and are bonded to the other: 2 Se of AgGaSe₂ (from Ga to Ta), 1 Se of AgGaSe₂ (from Ag to Ta) and 1 Ga of AgGaSe₂ (from Se to Ta)."]}, "run_times": ["structure search with the learned potential PET-MAD and D3 (196 atoms): 296 s on 16 vCPUs (AMD EPYC).", "r²SCAN+rVV10 potentials and edges of a bulk crystal in our DFT code (8 atoms): 7 s on 16 vCPUs (Intel Xeon).", "HSE06 band edges of a bulk crystal in our DFT code (8 atoms): 15 s on 16 vCPUs (AMD EPYC).", "r²SCAN+rVV10 relaxation of a slab in our DFT code, 5 runs (88 to 196 atoms): 143 to 2,175 s each on 16 vCPUs (AMD EPYC, Intel Xeon).", "r²SCAN+rVV10 single point of a slab in our DFT code, 2 runs (196 atoms): 774 to 1,529 s each on 60 vCPUs (AMD EPYC, Intel Xeon).", "r²SCAN+rVV10 single point of a slab in our DFT code, 3 runs (88 to 108 atoms): 204 to 453 s each on 16 vCPUs (AMD EPYC, Intel Xeon)."]}